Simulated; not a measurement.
{"title": "Ordered monolayers of R–COOH (R = pentafluorophenyl) on bare rutile SnO₂(110)", "method": "Plane-wave PAW DFT in VASP 6.6.1, at 0 K with no vibrations. rev-vdW-DF2 relaxed the structures, and r²SCAN+rVV10, optB88-vdW and BEEF-vdW are single points on those. The three vdW-DFs use VASP's recommended PAW datasets at 500 eV, and r²SCAN+rVV10 harder ones at 600 eV. The single points have real-space projectors, a dipole correction and on a metal a finer mesh of k-points than the relaxations. Smearing is Gaussian, of 0.15 eV on a metal and otherwise 0.03, and energies are extrapolated to none. At each density, rigid molecules with extended chains were packed from random starts, the learned potential PET-MAD-S with D3 relaxed and varied the best of those, and DFT relaxed the lowest few. The free molecule is the lowest of up to four conformers, with its chain extended. A second search on the potential began from the lowest arrangements of the heads and their protons that it had found with ethyl tails.", "known_errors": "This kind of calculation missed our marks against measured monolayers, each of which was compared at its measured density, or else at the one with the lowest energy per molecule. For 33 layers the change of work function was off by 0.5 to 0.6 eV (69 to 87%, by the functional), mostly too negative, which is about as poor as guessing one value. Only 8 of those were measured from a clean face, and there rev-vdW-DF2 was off by 0.4 eV (56%). The tilts of 22 were off by 23° (109%), mostly too large. The thicknesses of 13 were off by 18%, and the densities of 18 by 19%, both mostly too small. The energies are unchecked. A second, harder search of 55 random layers found a packing over 0.1 eV lower for 3 of them, by up to 0.3 eV (16%). It moved their changes of work function, which depend strongly on the packing, by about 0.14 eV (12%) on average, and by up to 1.6 eV. Finer k-points moved 16 layers' energies by at most 0.02 eV (0.3% on average). The layer is a perfect crystal with at most three molecules in its cell, on a flat face. So small a cell can space the heads unevenly, which overstates a layer's crowding. A real layer has disordered chains, domains and pinholes, and may rebuild the face, as thiolates do on Cu, Ag and Au by binding adatoms. The search started from the stated form of the head, with acidic protons free to move, so another form may be lower. No barrier to forming the layer, or to its falling apart, was calculated. The energies leave out the entropy that a gas loses on binding, and any solvent, so they don't by themselves say which density forms. ", "face": {"name": "bare rutile SnO₂(110)", "made": "The slab was cut from the bulk crystal, with 4 trilayers, of which the lowest 2 are held. Its back is bare and relaxed. It keeps the lattice constants of r²SCAN+rVV10, and was relaxed again in each layer's own cell.", "caveat": "Binding on this face changes with the number of layers. On the bare slab, split water is bound about 0.1 eV (6%) more weakly than with five or six."}, "molecule": {"formula": "C₇HF₅O₂", "smiles": "OC(=O)c1c(F)c(F)c(F)c(F)c1F", "R": "pentafluorophenyl"}, "equation": "R–COOH → RCOO* + H*", "notation": "* marks what is on the face, and a negative energy is downhill from the clean face and the gas. The H* is on one of the face's anions. A tilt is from the face's normal, and the thickness runs from the clean face's highest atom to each molecule's highest, both other than H, and is averaged over the cell's molecules. The change of work function is that of the vacuum level over the face, against that under the slab. It leaves out band bending.", "layers": [{"molecules_per_nm²": 3.11, "area_per_molecule_Å²": 32.2, "molecules_in_the_cell": 2, "k_points": "2×3", "energy_of_the_equation_per_molecule_eV": {"rev-vdW-DF2": -2.68, "r²SCAN+rVV10": -3.08, "optB88-vdW": -2.95, "BEEF-vdW": -2.4}, "energy_per_area_in_rev-vdW-DF2_eV_per_nm²": -8.3, "change_of_work_function_eV": {"rev-vdW-DF2": -0.64, "r²SCAN+rVV10": -0.71, "optB88-vdW": -0.63, "BEEF-vdW": -0.54}, "tilt_of_each_tail_degrees": [29, 14], "thickness_Å": 6.7, "each_molecule's_bonds_to_the_face_Å": ["O–Sn 2.16", "O–Sn 2.17, O–Sn 2.19"], "packings_relaxed_with_the_potential": 450, "DFT's_other_packings_above_it_eV_per_molecule": [0.02, 0.07]}, {"molecules_per_nm²": 2.33, "area_per_molecule_Å²": 42.9, "molecules_in_the_cell": 1, "k_points": "3×3", "energy_of_the_equation_per_molecule_eV": {"rev-vdW-DF2": -2.76, "r²SCAN+rVV10": -3.23, "optB88-vdW": -2.98, "BEEF-vdW": -2.48}, "energy_per_area_in_rev-vdW-DF2_eV_per_nm²": -6.4, "change_of_work_function_eV": {"rev-vdW-DF2": -1.28, "r²SCAN+rVV10": -1.38, "optB88-vdW": -1.28, "BEEF-vdW": -1.2}, "tilt_of_each_tail_degrees": [6], "thickness_Å": 6.8, "each_molecule's_bonds_to_the_face_Å": ["O–Sn 2.19, O–Sn 2.21"], "packings_relaxed_with_the_potential": 192, "DFT's_other_packings_above_it_eV_per_molecule": [0.01, 0.02]}, {"molecules_per_nm²": 1.86, "area_per_molecule_Å²": 53.7, "molecules_in_the_cell": 2, "k_points": "1×2", "energy_of_the_equation_per_molecule_eV": {"rev-vdW-DF2": -2.82, "r²SCAN+rVV10": -3.31, "optB88-vdW": -3.08, "BEEF-vdW": -2.5}, "energy_per_area_in_rev-vdW-DF2_eV_per_nm²": -5.3, "change_of_work_function_eV": {"rev-vdW-DF2": -1.06, "r²SCAN+rVV10": -1.13, "optB88-vdW": -1.05, "BEEF-vdW": -1.0}, "tilt_of_each_tail_degrees": [61, 4], "thickness_Å": 5.5, "each_molecule's_bonds_to_the_face_Å": ["O–Sn 2.18, O–Sn 2.18", "O–Sn 2.17, O–Sn 2.21"], "packings_relaxed_with_the_potential": 470, "DFT's_other_packings_above_it_eV_per_molecule": [0.02, 0.04, 0.07]}], "between_the_densities": {"molecules_per_nm²_with_the_lowest_energy_per_molecule": {"rev-vdW-DF2": 1.86, "r²SCAN+rVV10": 1.86, "optB88-vdW": 1.86, "BEEF-vdW": 1.86}, "one_density_is_within_0.05_eV_of_the_lowest_in_every_method": true, "energy_of_each_added_molecule_eV": {"from 1.86 to 2.33 per nm²": {"rev-vdW-DF2": -2.5, "r²SCAN+rVV10": -2.9, "optB88-vdW": -2.6, "BEEF-vdW": -2.4}, "from 2.33 to 3.11 per nm²": {"rev-vdW-DF2": -2.4, "r²SCAN+rVV10": -2.6, "optB88-vdW": -2.9, "BEEF-vdW": -2.1}}, "note": "An added molecule's energy is a small difference between two layers, which magnifies their errors several times."}, "structure_of_one_layer": {"molecules_per_nm²": 3.11, "cell_Å": [[-9.087, 1.833, 0.0], [1.224, -7.332, 0.0], [0.0, 0.0, 42.0]], "atoms_Å": ["O -4.55 0.92 1.00 held", "Sn -2.62 -1.83 2.57 held", "Sn -2.01 -5.50 2.16 held", "O -2.03 0.10 2.29 held", "O -3.22 -3.77 2.29 held", "O -4.55 0.92 3.62 held", "O -2.62 -1.83 4.56 held", "Sn -4.55 0.92 5.63 held", "Sn -3.93 -2.75 5.90 held", "O -2.76 -4.42 5.74 held", "O -1.26 -6.58 5.75 held", "O -2.62 -1.83 7.17 held", "O -4.54 0.90 7.77", "Sn -2.61 -1.84 9.24", "Sn -2.01 -5.50 9.09", "O -2.05 0.15 9.20", "O -3.19 -3.83 9.15", "O -4.57 0.93 10.43", "O 0.05 -0.12 11.32", "Sn -4.50 0.89 12.50", "Sn -3.87 -2.73 12.67", "O -2.76 -4.45 12.50", "O -1.22 -6.59 12.38", "O -2.63 -1.82 13.95", "O -0.70 -4.58 1.00 held", "Sn -0.00 -0.00 2.57 held", "Sn 0.61 -3.67 2.16 held", "O -7.27 -3.56 2.29 held", "O -0.60 -1.94 2.29 held", "O -0.70 -4.58 3.62 held", "O -0.00 0.00 4.56 held", "Sn -0.70 -4.58 5.63 held", "Sn -1.31 -0.92 5.90 held", "O -0.14 -2.59 5.74 held", "O -7.72 -2.91 5.75 held", "O -0.00 -0.00 7.17 held", "O -0.69 -4.60 7.77", "Sn 0.00 -0.01 9.26", "Sn 0.62 -3.67 9.10", "O -7.29 -3.52 9.24", "O -0.55 -1.99 9.14", "O -0.71 -4.55 10.44", "O -5.21 -3.69 11.34", "Sn -0.71 -4.61 12.51", "Sn -1.33 -0.97 12.67", "O -0.10 -2.65 12.74", "O -7.74 -2.95 12.57", "O -0.01 0.03 13.97", "O -7.17 -0.92 1.00 held", "Sn -5.24 -3.67 2.57 held", "Sn -5.86 -0.00 2.16 held", "O -4.65 -1.73 2.29 held", "O -5.84 -5.60 2.29 held", "O -7.17 -0.92 3.62 held", "O -5.24 -3.67 4.56 held", "Sn -7.17 -0.92 5.63 held", "Sn -6.56 -4.58 5.90 held", "O -6.61 1.08 5.74 held", "O -5.10 -1.08 5.75 held", "O -5.24 -3.67 7.17 held", "O -7.15 -0.94 7.78", "Sn -5.23 -3.68 9.26", "Sn -5.85 -0.01 9.09", "O -4.68 -1.69 9.21", "O -5.81 -5.66 9.19", "O -7.18 -0.90 10.47", "O -2.57 -1.90 11.26", "Sn -7.14 -0.95 12.55", "Sn -6.54 -4.62 12.61", "O -6.56 1.05 12.76", "O -5.09 -1.07 12.53", "O -5.27 -3.64 14.00", "O 1.06 -1.52 15.72", "C 1.77 -2.54 15.71", "O 2.21 -3.18 14.66", "C 2.18 -3.16 17.01", "C 1.27 -3.24 18.08", "F -0.00 -2.81 17.93", "C 1.61 -3.81 19.30", "F 0.71 -3.91 20.29", "C 2.90 -4.31 19.49", "F 3.24 -4.87 20.66", "C 3.83 -4.24 18.45", "F 5.09 -4.70 18.64", "C 3.46 -3.67 17.23", "F 4.41 -3.58 16.27", "O -0.99 -4.95 14.65", "C -1.90 -5.67 15.18", "O -2.89 -6.26 14.62", "C -1.81 -5.89 16.66", "C -0.58 -6.14 17.28", "F 0.58 -6.09 16.59", "C -0.50 -6.51 18.62", "F 0.70 -6.79 19.18", "C -1.66 -6.58 19.39", "F -1.59 -6.92 20.69", "C -2.89 -6.30 18.81", "F -4.02 -6.35 19.55", "C -2.96 -5.97 17.46", "F -4.18 -5.70 16.94", "H -5.75 -2.94 14.52", "H 0.42 -0.59 14.66"]}, "run_times": ["rev-vdW-DF2 relaxation of a molecule in VASP, with the learned potential PET-MAD-S choosing the steps, 2 runs (15 atoms): 304 to 451 s each on 32 vCPUs (AMD EPYC).", "single points of a molecule in VASP, in rev-vdW-DF2, optB88-vdW, BEEF-vdW (15 atoms): 378 s on 32 vCPUs (AMD EPYC).", "single points of a molecule in VASP, in r²SCAN+rVV10 (15 atoms): 400 s on 32 vCPUs (AMD EPYC).", "search over packings with the learned potential PET-MAD-S and D3, 12 runs (94 to 150 atoms): 534 to 1,610 s each on 32 vCPUs (AMD EPYC, Intel Xeon).", "rev-vdW-DF2 relaxation in VASP, with the learned potential PET-MAD-S choosing the steps, 17 runs (63 to 150 atoms): 422 to 4,865 s each on 32 vCPUs (AMD EPYC, Intel Xeon).", "single points in VASP, in rev-vdW-DF2, optB88-vdW, BEEF-vdW, 5 runs (63 to 150 atoms): 931 to 3,058 s each on 32 vCPUs (AMD EPYC, Intel Xeon).", "single points in VASP, in r²SCAN+rVV10, 6 runs (48 to 150 atoms): 1,051 to 3,499 s each on 32 vCPUs (AMD EPYC, Intel Xeon).", "single points in VASP, in rev-vdW-DF2, with spin, 3 runs (63 to 150 atoms): 518 to 1,825 s each on 32 vCPUs (AMD EPYC).", "search over packings with the learned potential PET-MAD-S and D3, 6 runs (59 to 63 atoms): 271 to 388 s each on 16 vCPUs (AMD EPYC, Intel Xeon).", "rev-vdW-DF2 relaxation in VASP, with the learned potential PET-MAD-S choosing the steps, 3 runs (48 atoms): 710 to 862 s each on 16 vCPUs (AMD EPYC).", "single points in VASP, in rev-vdW-DF2, optB88-vdW, BEEF-vdW (48 atoms): 1,144 s on 16 vCPUs (AMD EPYC)."]}